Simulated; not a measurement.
{"formula": "TiCl4·5H2O", "space_group": "C2/c", "property": "effective masses", "method": {"name": "r²SCAN+rVV10 without spin–orbit coupling or phonons, as the bare bands' conductivity masses, averaged over each edge's carriers at 300 K", "program": "The DFT code and BoltzTraP2 26.3.1"}, "notes": ["A carrier's mass is the harmonic mean over directions.", "The distance to the next band is the least at one k-point, among the states within 0.1 eV of the edge.", "A density-of-states mass gives the effective density of states at 300 K, and can lie under the conductivity mass where a band isn't parabolic.", "Coordinates of k are in the reciprocal axes of the conventional cell.", "The remaining notes are on the crystal's structure and ground state.", "In a crystal of molecules, the gap in r²SCAN+rVV10 was typically 35 to 45% narrower than by G₀W₀ in our tests."], "structure": {"cell": {"a": 12.034, "b": 9.665, "c": 8.453, "beta": 105.85}, "sites": [["Ti", "4e", 0, 0.2405, 0.25], ["O", "4e", 0, 0.6824, 0.25], ["O", "8f", 0.0834, 0.0819, 0.3884], ["O", "8f", 0.1428, 0.114, 0.711], ["H", "8f", 0.0307, 0.3782, 0.8432], ["H", "8f", 0.0961, 0.1955, 0.7236], ["H", "8f", 0.1118, 0.0829, 0.5109], ["H", "8f", 0.1151, 0.0049, 0.3351], ["H", "8f", 0.2225, 0.1454, 0.7514], ["Cl", "8f", 0.1114, 0.3958, 0.4305], ["Cl", "8f", 0.135, 0.2232, 0.0987]], "relaxed_in": "r²SCAN+rVV10", "starting_structure": "a guess, made by putting other elements into another crystal's structure, and relaxing or resizing it with learned potentials"}, "values": {"electron_mass_mₑ": 7.9, "electron_masses_by_direction_mₑ": {"at 15° from [10−1]": 6.5, "at 5° from [101]": 8.2, "along b": 9.7}, "electron_density_of_states_mass_mₑ": 5.6, "effective_density_of_conduction_states_at_300_K_per_cm3": 3.4e+20, "conduction_bottom_at": "Γ", "distance_to_the_next_conduction_band_eV": 0.0, "hole_mass_mₑ": 11, "hole_masses_by_direction_mₑ": {"at 14° from [10−1]": 8.1, "along b": 10, "at 7° from [101]": 23}, "hole_density_of_states_mass_mₑ": 13, "effective_density_of_valence_states_at_300_K_per_cm3": 1.2e+21, "valence_top_at": "near k = (0, 0.22, 0)", "distance_to_the_next_valence_band_eV": 0.0}, "ground_state": {"method": "r²SCAN+rVV10", "program": "dft", "energy_above_hull_meV_per_atom": 0, "magnetic_order": "none"}, "notes_on_the_results": {"on_the_method": {"known_error": "We have no test on crystals of molecules or on bands as narrow as its electrons' and holes', whose masses depend strongly on the functional, and whose real carriers often hop as small polarons."}}, "run_times": {"this_property": ["r²SCAN+rVV10 single point with band energies, 6 runs (40 atoms, 24 k-points): from 4 s (bands at 14 k-points) to 19 s (bands at 320 k-points) on 16 vCPUs (AMD EPYC), summing to 64 s.", "BoltzTraP2, band interpolation and Boltzmann transport (40 atoms, 15 bands, 252 irreducible k-points): 6 s on 4 vCPUs (AMD EPYC).", "Together these used 17 vCPU-minutes."]}}